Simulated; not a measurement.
{"reaction": "Co(acac)2 + N2H4 → Co(NH2NH)(acac) + Hacac", "what": "Protolysis in the gas: the NH2NH of N2H4 takes the place of acac on Co, and that leaves with its H.", "abbreviations": {"Hacac": "acetylacetone (enol), C5H8O2", "acac": "acetylacetonate, C5H7O2"}, "about": "One reaction of two uncharged molecules in the gas. The first is a precursor for atomic layer or chemical vapour deposition, a fragment of one or the product of its earlier exchanges, and the other a co-reactant, etchant, by-product or radical that it may meet. Such reactions run where doses overlap, and are only analogues of those on a surface. The reaction was listed by rule, so the same pair may react faster in another way, and its molecules may never have been made. Each is taken as a monomer, though some, such as BH3 and many of Al's, dimerise. Formulas show which atoms are joined, and no multiple bonds.", "method": {"program": "PySCF 2.15.1, in Gaussian basis sets with density fitting. Elements beyond Kr have scalar-relativistic core potentials, and lighter ones no relativity.", "search": "The learned potential OrbMol-v2 searched each molecule's shapes, conformers and spins. It sought the path from random guesses with the bonds half made, and by drawing the free molecules together, and followed each saddle down on both sides. Isomers of one complex are taken to interconvert freely.", "structures": "The lowest few forms of each molecule and the lowest path's saddles were relaxed in ωB97X-D3(BJ), in def2-TZVP with def2-SVP on C and H. So were that path's intermediates, and the reactants' complex and the deepest one where the potential binds them by over 34 kJ/mol, in one whole spin. That functional also gave the harmonic vibrations (by finite differences), the dipoles, the Mayer bond orders and the Hirshfeld charges, whose free atoms are spherical, spin-restricted Hartree–Fock ones.", "energies": "Single points on those structures in def2-TZVPD, with no counterpoise correction. ωB97M-V is the main method, and each molecule has the spin that is lowest in it. Open shells are unrestricted, and so is a singlet saddle, pair's complex or molecule with a partly filled d shell, where ωB97X-D3(BJ) finds that lower. Those states were tested for stability only in that functional, from which the others start. The d⁰ molecules of Cr, Ru and Os were tested too, unless a doubt says otherwise, but are taken as open shells only where all four functionals prefer that by 8 kJ/mol or more, since exact exchange favours it. Other singlet molecules are restricted and untested. r²SCAN has no exact exchange, and usually puts barriers too low. Spin–orbit coupling is left out, but for the levels of free O, OH and halogen atoms, which are from separate first-order PBE0 runs in our DFT code.", "thermal_terms": "Ideal gases at 1 bar, of rigid rotors with unscaled harmonic vibrations, each in one conformer. The entropy of modes under about 100 cm⁻¹ is damped by Grimme's formula. All the methods share these terms.", "rates": "Transition-state theory from the free reactants over each saddle, with Eckart's tunnelling. That is in series with their meeting, as hard spheres 5 Å across, and with the products' parting, by detailed balance with such a meeting (or for a single product, with its falling apart at kT/h). They're forward rates, in the limit of high pressure, with any complex in a steady state. An error of 10 kJ/mol changes one eightfold at 300 °C. The shared entropies' error can be tenfold too, and isn't in the spread."}, "known_errors": ["Against measurements on small molecules, ωB97M-V missed three of our five marks. Its reaction enthalpies are off by 7 kJ/mol on average (8%) in 27 cases with no transition metal, which passed, and by 20 (24%) in 14 with one, which missed. Its 16 rates of abstraction are off threefold on average, which passed. Its 12 other rates are off twentyfold, and their changes between like cases by 106%, which missed. The worst are its only two of transition metals: Ti(NMe2)4 with NH3 is ten million times too slow, for no known reason, and Fe(CO)4 with H2, which changes spin, 20,000 times too fast. Its 20 activation energies are off by 7 kJ/mol (42%), which missed. In that order CCSD(T), which lacks that Ti case, is off by 6%, 16%, elevenfold, eightfold and 21%. Four more cases have no calculated rate. Nearly all the rates are of silanes and germanes, and none is of Mo, W, Ru, Rh or Ir, nor of an exchange between centres, a silylation, an addition to an oxo or a transfer of O.", "In 47 random cases with a rate, most of them small, a separate search from other random starts gave one over ten times higher in 1 (2%), by 300,000 times, and over ten times lower in 2.", "DFT refines only the potential's lowest saddle for a stage, unless that fails. "], "molecules": {"Co(acac)2": {"spin": "quartet", "reacting_bonds": ["Co–O 1.95 Å, order 0.48; summed over that group's 2 donor atoms, 0.97"], "charges_e": ["Co +0.43"], "dipole_D": 0.01, "symmetry_number": 4}, "N2H4": {"spin": "singlet", "reacting_bonds": ["H–N 1.02 Å, order 0.99"], "dipole_D": 2.04, "symmetry_number": 2}, "Co(NH2NH)(acac)": {"spin": "quartet", "other_spins_over_it_kJ_mol": {"doublet": {"ωB97M-V": 3.3, "PW6B95-D3(BJ)": -0.2, "PBE0-D3(BJ)": 8.5, "r²SCAN-D4": -23.3}}, "reacting_bonds": ["Co–N 1.83 Å, order 0.80; summed over that group's 2 donor atoms, 1.11"], "charges_e": ["Co +0.38"], "dipole_D": 1.34, "symmetry_number": 1}, "Hacac": {"spin": "singlet", "reacting_bonds": ["H–O 1.01 Å, order 0.86"], "dipole_D": 3.23, "symmetry_number": 1}}, "reaction_enthalpy_at_298_K_kJ_mol": {"ωB97M-V": 139.4, "PW6B95-D3(BJ)": 138.5, "PBE0-D3(BJ)": 135.4, "r²SCAN-D4": 128.6, "range": "10.8 kJ/mol, 8% of their mean size", "signs": "agree"}, "of_which_zero_point_kJ_mol": -3.6, "reaction_entropy_at_298_K_J_mol_K": 45.2, "ωB97M-V_reaction_free_energy_at_1_bar_kJ_mol": {"100 °C": 122.3, "200 °C": 117.5, "300 °C": 112.6, "400 °C": 107.6}, "paths": [{"whole_spin": "quartet", "tries": 76, "path": "The lowest found. A lower one may exist.", "stages": [{"no_barrier": "On the potential the free products can fall together into the reactants' complex with no barrier. ωB97X-D3(BJ) single points at 17 places on that approach, from -33 to -196 kJ/mol over those molecules in their lowest spins, show none over 4 kJ/mol, though one between two of them wouldn't show, and that functional and basis tend to bind more than ωB97M-V does."}], "lowest_complexes_found": [{"what": "the reactants' complex", "enthalpy_over_the_free_reactants_at_298_K_kJ_mol": {"ωB97M-V": -48.4, "PW6B95-D3(BJ)": -41.3, "PBE0-D3(BJ)": -42.5, "r²SCAN-D4": -42.7, "range": "7.1 kJ/mol, 16% of their mean size", "signs": "agree"}, "entropy_at_298_K_J_mol_K": -139.7, "parting": ["Co–O 1.99 Å, order 0.45; summed over that group's 2 donor atoms, 0.85", "H–N 1.02 Å, order 0.98"], "forming": ["Co–N 2.13 Å, order 0.39; summed over that group's 2 donor atoms, 0.41", "H–O 2.19 Å, order 0.03"], "charge_on_the_first_reactants_atoms_e": -0.2, "spin_on_them": 2.94}]}], "rates": {"no_saddle": "The methods enter only by the reaction's free energy, so their agreement says nothing of the rate's error.", "°C": [100, 200, 300, 400], "log10_rate_constant_cm3_per_molecule_and_s": {"ωB97M-V": [-26.7, -22.5, -19.7, -17.8], "PW6B95-D3(BJ)": [-26.6, -22.4, -19.7, -17.7], "PBE0-D3(BJ)": [-26.1, -22.0, -19.4, -17.5], "r²SCAN-D4": [-25.2, -21.3, -18.7, -17.0], "range": [1.5, 1.2, 1.0, 0.8]}, "ωB97M-V_log10_chance_per_collision": [-17.3, -13.1, -10.4, -8.5], "ωB97M-V_limited_at_300_°C_by": "the products' parting, so this is only a ceiling, and the need to line up can make the real rate far lower"}, "doubts": ["Some of these results are doubtful; see the notes after them."], "notes_on_the_results": {"doubts": ["Co(NH2NH)(acac) is lower as a doublet in r²SCAN-D4 (23 kJ/mol), but every method's values are for the quartet."]}, "run_times": ["search over shapes, conformers and spins, with the learned potential OrbMol-v2 (29 atoms): 114 s on 16 vCPUs (Intel Xeon).", "ωB97X-D3(BJ) relaxations and vibrations, and single points in four functionals, in PySCF (29 atoms): 11,269 s on 16 vCPUs (Intel Xeon).", "search over shapes, conformers and spins, with the learned potential OrbMol-v2, 3 runs (6 to 20 atoms): 16 to 98 s each on 4 vCPUs (AMD EPYC, Intel Xeon).", "ωB97X-D3(BJ) relaxations and vibrations, and single points in four functionals, in PySCF (6 atoms): 35 s on 4 vCPUs (AMD EPYC).", "ωB97X-D3(BJ) relaxations and vibrations, and single points in four functionals, in PySCF, 2 runs (15 to 20 atoms): 399 to 7,004 s each on 8 vCPUs (AMD EPYC).", "search for a reaction's path, with the learned potential OrbMol-v2 (35 atoms): 1,628 s on 16 vCPUs (AMD EPYC).", "ωB97X-D3(BJ) single points along a path, in PySCF (35 atoms): 7,791 s on 32 vCPUs (AMD EPYC).", "ωB97X-D3(BJ) relaxation of a complex, its vibrations, and single points in four functionals, in PySCF (35 atoms): 12,590 s on 32 vCPUs (AMD EPYC)."]}